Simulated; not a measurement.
{"formula": "Sr6Sc2Al4O15", "space_group": "C2", "property": "band gap", "method": {"name": "HSE06, without phonons or spin–orbit coupling, but for the values that name the coupling", "program": "dft"}, "notes": ["Coordinates of k are in the reciprocal axes of the conventional cell."], "structure": {"cell": {"a": 17.215, "b": 5.626, "c": 7.559, "beta": 91.33}, "sites": [["Sr", "2a", 0, 0, 0], ["Sr", "2b", 0, 0.9401, 0.5], ["Sr", "4c", 0.1621, 0.5464, 0.9722], ["Sr", "4c", 0.1736, 0.5268, 0.4983], ["Sc", "4c", 0.1583, 0.0263, 0.2489], ["Al", "4c", 0.0153, 0.5007, 0.2283], ["Al", "4c", 0.1923, 0.0352, 0.7552], ["O", "2a", 0, 0.4846, 0], ["O", "4c", 0.0549, 0.2225, 0.2779], ["O", "4c", 0.0707, 0.6064, 0.6894], ["O", "4c", 0.0874, 0.7222, 0.2537], ["O", "4c", 0.1401, 0.03, 0.9535], ["O", "4c", 0.1616, 0.0296, 0.5303], ["O", "4c", 0.2383, 0.3012, 0.2278], ["O", "4c", 0.2472, 0.3006, 0.7664]], "relaxed_in": "r²SCAN", "starting_structure": "a guess, made by putting other elements into another crystal's structure, and relaxing or resizing it with learned potentials"}, "values": {"band_gap_eV": 5.78, "gap_type": "indirect", "valence_top_at": "zone-boundary point k = (0, 0, 0.5)", "conduction_bottom_at": "Γ", "least_direct_gap_eV": 5.82, "least_direct_gap_at": "Γ", "band_gap_with_spin_orbit_eV": 5.78}, "ground_state": {"method": "r²SCAN", "program": "dft", "energy_above_hull_meV_per_atom": 0, "band_gap_eV": 4.81, "magnetic_order": "none"}, "notes_on_the_results": {"notes": ["Spin–orbit coupling doesn't change the gap in r²SCAN on this structure, and so is taken not to change HSE06's."], "on_the_method": {"known_error": "In our tests on crystals other than halides to which it gave 4 to 6 eV, HSE06 missed 14 measured band gaps by 0.4 eV on average, nearly always too narrow, and 28 edges of absorption by as much, either way."}}, "run_times": {"this_property": ["HSE06 single point with band energies (27 atoms, 15 k-points, bands at 6 k-points): 49 s on 16 vCPUs (AMD EPYC).", "r²SCAN+SOC single point with band energies (27 atoms, 24 k-points, with a search for the band edges over many further k-points): 2.1 min on 16 vCPUs (AMD EPYC).", "Together these used 47 vCPU-minutes.", "Of these, the runs added for a study of the band edges with spin–orbit coupling (methods run: r²SCAN+SOC) used 34 vCPU-minutes.", "A calculation may also rest on runs that weren't added for it."]}}